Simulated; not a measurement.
{"formula": "GdYBr3", "space_group": "C2/m", "property": "magnetic ordering temperature, exchange couplings and magnons", "method": {"name": "r²SCAN+rVV10 fit to collinear orders' energies, with a classical Monte Carlo", "program": "The DFT code and UppASD 6.0.2", "known_error": "Our tests had too few crystals with such spins to give its error."}, "notes": ["The couplings are from the energies of collinear orders, with the relaxed crystal held. 14 runs were made, in cells of up to 20 atoms. The k-meshes have 36 to 81 points.", "The Curie–Weiss temperature is much rougher than an ordering temperature, and can have the wrong sign where couplings compete.", "A coupling's neighbours are the number of such pairs that an atom of its first site has, on average.", "With the same couplings, quantum spins S would have mean-field and Curie–Weiss temperatures (S + 1)/S times as large as these classical ones.", "The model leaves out the spins' dipolar energy, which matters where they order at a few kelvin.", "The remaining notes are on the crystal's structure and ground state.", "r²SCAN+rVV10 can choose the wrong magnetic order, or give one to a crystal that really has none."], "caution": "Some of these results are doubtful; see the notes after them.", "structure": {"cell": {"a": 16.265, "b": 3.918, "c": 10.724, "beta": 118.9}, "sites": [["Gd", "4i", 0.1355, 0, 0.289], ["Y", "4i", 0.4182, 0, 0.0483], ["Br", "4i", 0.0487, 0, 0.7333], ["Br", "4i", 0.2264, 0, 0.1171], ["Br", "4i", 0.3425, 0, 0.4875]], "relaxed_in": "r²SCAN+rVV10", "starting_structure": "a guess, made by putting other elements into another crystal's structure, and relaxing or resizing it with learned potentials"}, "values": {"neel_temperature_K": 6.7, "mean_field_temperature_K": 60, "curie_weiss_temperature_K": -82, "model_keeps_the_order": true, "magnon_bandwidth_meV": 3.6, "fastest_magnon_speed_km_per_s": 1.6, "mean_spins_with_what_they_induce_μB": {"Gd": 7.0}, "chief_couplings": [{"pair": "Gd–Gd", "distance_Å": 3.92, "neighbours": 2, "spins": "parallel", "J_meV": -1.5}, {"pair": "Gd–Gd", "distance_Å": 4.68, "neighbours": 2, "spins": "parallel", "J_meV": 0.08}, {"pair": "Gd–Gd", "distance_Å": 5.61, "neighbours": 1, "spins": "opposed", "J_meV": -10.4}, {"pair": "Gd–Gd", "distance_Å": 6.84, "neighbours": 2, "spins": "opposed", "J_meV": -4.0}]}, "ground_state": {"method": "r²SCAN+rVV10", "program": "dft", "energy_above_hull_meV_per_atom": 25, "magnetic_order": "antiferromagnetic"}, "notes_on_the_results": {"notes": ["They are fitted to E = −Σ J e·e over pairs of unit vectors, so a positive J favours parallel spins. There are 5 couplings, out to 7.7 Å, which take in those of longer bonds. Of the couplings, 1 is too small to tell from none, and taken as none. The fit has no separate term for one bond within that reach, at 7.25 Å, so its coupling is either missing or taken in by others. The model lacks a coupling between spins two steps apart along a row of neighbours, at 7.8 Å, which no order in a merely doubled cell can show. The fit misses the energies by 0.06 meV per spin, where those energies span 19 meV per spin.", "All of one atom's couplings add up to: Gd +15.5 meV. In such a sum each counts as positive where it favours this order. In the model, parallel spins lie 18 meV per spin above this order, with the structure held.", "In the model this order is stable against every small turn, so no spiral, canting or other order lies lower. But the coupling that the model lacks, two steps along a row, can turn such an order into a spiral, and usually lowers the ordering temperature. So a spiral isn't ruled out for the crystal.", "In one direction its order has next to no stiffness, since its layers or chains are hardly coupled or since couplings cancel, and a lone layer or chain of such spins never quite orders. So the Monte Carlo's figure is only an estimate: the temperature at which the order spreads across the finite sample that was simulated, or across one of its layers. Whether and where the real crystal orders would depend on its anisotropy and on quantum fluctuations, which are left out.", "The magnons are from linear spin-wave theory without anisotropy. The long waves' speed in the slowest direction couldn't be settled.", "The remaining notes are on the crystal's structure and ground state.", "The crystal's relaxation moved far from the starting structure.", "The crystal's strongest bonds, judged by their lengths, formed layers before its relaxation, and now form a three-dimensional network.", "At its size, the gap in r²SCAN+rVV10 is typically 20 to 40% too narrow, by our tests, and can be under half the real one."]}, "run_times": {"this_property": ["r²SCAN+rVV10 single point, 14 runs (spin-polarised): from 10 s to 50 s (both of those: 20 atoms, 45 k-points) on 16 vCPUs, summing to 6.2 min.", "UppASD, classical Heisenberg Monte Carlo temperature scan with the model's ground state and spin waves (4 spins and 14 couplings per cell, supercells of some thousands of spins): 19 s on 16 vCPUs (AMD EPYC).", "Together these used 1.7 vCPU-hours."]}}